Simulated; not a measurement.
{"material": "P4₂/mnm MgF₂(110) on I4₁/amd ScVO₄(100)", "family": "junctions of semiconductors and insulators", "design": {"substrate": "ScVO4", "film": "MgF2", "fit": 1}, "method": "One abrupt interface between two stoichiometric slabs in vacuum, at 0 K, with the film strained to the substrate. Indices are on the axes of each space group's standard setting. Each crystal was relaxed beforehand in r²SCAN+rVV10 in VASP. The learned potential PET-MAD ranked its faces and endings, and with D3 chose the arrangement, and but for magnetic metals and some other magnets set the film's thinning and inner displacements and each slab's far face, which DFT holds as they are. r²SCAN+rVV10 in our DFT code (PAW, 480 eV, dipole correction) relaxed up to 6 Å on each side of the interface, and the same atoms of each slab alone, for up to three pairs of endings. The values are those of the pair with the highest work of separation less the cost of its two cuts, which is the potential's less what the bare slabs gain in DFT. Band edges are those of the unstrained bulk crystals in HSE06, plus any spin–orbit shift from r²SCAN in VASP, lined up by the atoms' potentials in each slab's middle, and followed to the interface along any field there.", "check_against_measurements": {"summary": "The valence offsets were compared with published measurements on 103 pairs, whatever face was measured, and the conduction offsets on 40, many of them derived from measured gaps. They were 0.91 and 0.93 eV off (root mean square). Half of the valence offsets were within 0.38 eV, but 19 missed by over 1 eV, and the worst by 3.9 eV. Sorted afterwards, those with a face that is said to be made neutral by a partly filled plane, or with a warning of a field, did no better than predicting no change, and those with a gap of over 6 eV were about 1.2 eV off. The work and the dipole are unchecked. About a fifth of the library was added after this comparison: most of its magnets, ordered alloys and semimetals, every crystal of over 24 atoms, and those with Pr, Nd or a noble gas.", "properties": {"valence offset": {"bar": "missed, with a mean error in a change of 0.92 eV, against a bar of 0.35 and 1.76 for predicting no change", "least_change_taken_as_resolved": "0.95 eV"}, "conduction offset": {"bar": "missed, with a mean error in a change of 0.70 eV, against a bar of 0.35 and 1.42 for predicting no change", "least_change_taken_as_resolved": "0.95 eV"}}}, "warnings": ["Nothing tests how far the two crystals would react in time, or whether this interface could be grown. Other faces, endings or oxygen contents can give very different values."], "caution": "Some of these results are doubtful; see the notes after them.", "substrate": {"formula": "ScVO4", "space_group": "I4_1/amd", "lattice_lengths_A": [6.775, 6.775, 6.118], "face": "(100)", "cells_in_the_ending": 1, "outer_planes_before_relaxing": "O₂, Sc₂V₂O₄ at 1.3 Å, O₂ at 2.6 Å", "on_the_relaxed_bare_face": "each element's outermost atom lies at a depth of 0.0 Å for O, 1.2 Å for V and 1.3 Å for Sc", "hse06_gap_eV": 4.14, "r2scan_rvv10_gap_without_spin_orbit_coupling_eV": 2.99, "spin_orbit_coupling_included": false, "bare_ionisation_energy_eV": 8.79, "bare_electron_affinity_eV": 4.65}, "film": {"formula": "MgF2", "space_group": "P4_2/mnm", "lattice_lengths_A": [4.586, 4.586, 3.027], "face": "(110)", "cells_in_the_ending": 1, "outer_planes_before_relaxing": "F, Mg₂F₂ at 1.3 Å, F at 2.6 Å", "on_the_relaxed_bare_face": "each element's outermost atom lies at a depth of 0.0 Å for F and 1.1 Å for Mg", "note": "The lattice lengths are the unstrained crystal's, and the bare levels the strained film's.", "hse06_gap_eV": 9.63, "r2scan_rvv10_gap_without_spin_orbit_coupling_eV": 8.14, "spin_orbit_coupling_included": false, "bare_ionisation_energy_eV": 11.22, "bare_electron_affinity_eV": 1.59}, "fit": "2 cells of MgF₂(110) on 1 of ScVO₄(100), with [001] along [001], in 41.4 Å² and 144 atoms; the film is strained by +4.5% and +1.1% in the plane and −0.5% along its normal", "values": {"valence_offset_eV": -2.37, "conduction_offset_eV": 3.12, "work_of_separation_J_per_m2": 0.92, "shortest_distance_across_A": 2.01, "interface_dipole_eV": 0.06, "alignment": "straddling (type I), with the lower conduction edge in ScVO₄ and the higher valence edge in ScVO₄"}, "standard_errors": {}, "definitions": {"valence_offset_eV": "The film's valence edge less the substrate's.", "conduction_offset_eV": "The film's conduction edge less the substrate's.", "work_of_separation_J_per_m2": "The energy to part the interface into two relaxed slabs, with the film still strained.", "shortest_distance_across_A": "The shortest distance between an atom of the substrate and one of the film.", "interface_dipole_eV": "How far joining raises the film's levels against the substrate's, from where a common vacuum level puts them."}, "search": ["the learned potential PET-MAD, with D3's dispersion, relaxed 32 placings, and has a work of separation of 0.86 J/m² for this one", "ScVO₄ ends, before relaxing and in one cell of its face, in O₂, Sc₂V₂O₄ at 1.3 Å, O₂ at 2.6 Å", "MgF₂ ends, before relaxing and in one cell of its face, in F, Mg₂F₂ at 1.3 Å, F at 2.6 Å"], "other_endings": [], "bonding": "shortest distance across 2.01 Å (Mg–O, the film's atom first); contacts within 1.17 times their covalent radii and 0.7 Å of both atoms' shortest: Mg–O 4.8 per nm² at 2.01–2.28 Å, F–Sc 2.4 per nm² at 2.09 Å, F–V 2.4 per nm² at 2.16 Å", "structure": {"cell_A": [[6.118, 0.0, 0.0], [0.0, 6.775, 0.0], [0.0, 0.0, 53.76]], "symbols": "O O Sc Sc V V O O O O O O O O Sc Sc V V O O O O O O O O Sc Sc V V O O O O O O O O Sc Sc V V O O O O O O O O Sc Sc V V O O O O O O O O Sc Sc V V O O O O O O F Mg Mg F F F F Mg Mg F F F F Mg Mg F F F F Mg Mg F F F F Mg Mg F F F F Mg Mg F F F F Mg Mg F F F F Mg Mg F F F F Mg Mg F F F F Mg Mg F F F F Mg Mg F F F F Mg Mg F F F", "substrate_atoms": 72, "positions_from_the_learned_potential_A": [[4.9, 3.38, 7.4], [5.81, 6.77, 7.4], [1.47, 6.77, 8.72], [3.13, 3.38, 8.72], [6.1, 3.39, 8.54], [4.61, 6.77, 8.55], [1.12, 2.09, 8.5], [3.47, 1.29, 8.5], [1.12, 4.68, 8.49], [3.47, 5.48, 8.49], [5.66, 6.77, 9.93], [5.05, 3.39, 9.93], [1.95, 6.77, 10.71], [2.64, 3.39, 10.71], [4.61, 3.39, 11.99], [6.1, 6.77, 11.99], [3.06, 6.77, 12.02], [1.53, 3.39, 12.02], [4.15, 5.47, 12.02], [0.44, 4.69, 12.02], [4.15, 1.31, 12.02], [0.44, 2.08, 12.02], [2.62, 3.39, 13.31], [1.97, 0.0, 13.31], [5.02, 3.39, 14.08], [5.68, 0.0, 14.08], [1.53, 0.0, 15.39], [3.06, 3.39, 15.39], [0.0, 3.39, 15.39], [4.59, 0.0, 15.39], [1.09, 2.08, 15.39], [3.5, 1.31, 15.39], [1.09, 4.7, 15.39], [3.5, 5.47, 15.39], [5.68, 0.0, 16.7], [5.02, 3.39, 16.7], [1.97, 0.0, 17.47], [2.62, 3.39, 17.47], [4.59, 3.39, 18.78], [0.0, 0.0, 18.78], [3.06, 0.0, 18.78], [1.53, 3.39, 18.78], [4.15, 5.47, 18.78], [0.44, 4.7, 18.78], [4.15, 1.31, 18.78], [0.44, 2.08, 18.78], [2.62, 3.39, 20.09], [1.97, 0.0, 20.09], [5.02, 3.39, 20.86], [5.68, 0.0, 20.86], [1.66, 6.77, 22.2], [3.13, 3.4, 22.08], [0.03, 3.38, 22.15], [4.66, 0.01, 22.19], [1.03, 2.03, 22.02], [3.54, 1.3, 22.16], [1.07, 4.73, 22.04], [3.55, 5.49, 22.17], [5.8, 0.01, 23.51], [5.0, 3.4, 23.46], [2.35, 0.0, 24.38], [2.17, 3.34, 23.9], [5.02, 3.41, 25.56], [0.41, 0.12, 25.44], [3.23, 0.29, 25.87], [1.89, 3.56, 25.51], [4.81, 6.66, 26.55], [0.55, 4.71, 25.57], [3.43, 1.99, 25.78], [0.52, 2.14, 25.64], [3.27, 4.55, 25.86], [1.94, 0.06, 26.93], [1.89, 6.72, 46.36], [1.89, 3.33, 45.0], [3.42, 6.72, 45.23], [3.42, 4.59, 45.19], [3.42, 2.07, 45.2], [1.89, 6.71, 43.84], [1.89, 3.33, 43.08], [1.89, 6.72, 41.87], [3.42, 3.33, 41.8], [3.42, 1.28, 41.84], [3.42, 5.38, 41.84], [1.89, 3.33, 40.55], [1.89, 6.72, 39.86], [1.89, 3.33, 38.59], [3.42, 6.72, 38.59], [3.42, 4.66, 38.6], [3.42, 2.0, 38.59], [1.89, 6.71, 37.33], [1.89, 3.33, 36.63], [1.89, 6.72, 35.37], [3.42, 3.33, 35.37], [3.42, 1.27, 35.37], [3.42, 5.38, 35.36], [1.89, 3.33, 34.1], [1.89, 6.72, 33.41], [1.9, 3.33, 32.14], [3.43, 6.72, 32.12], [3.42, 4.66, 32.14], [3.43, 2.0, 32.14], [1.89, 6.72, 30.87], [1.9, 3.32, 30.18], [1.89, 6.73, 28.93], [3.42, 3.34, 28.88], [3.45, 1.28, 28.9], [3.41, 5.39, 28.91], [1.87, 3.3, 27.66], [4.95, 6.72, 46.36], [4.95, 3.33, 45.0], [0.36, 6.72, 45.23], [0.37, 4.59, 45.19], [0.36, 2.07, 45.2], [4.95, 6.71, 43.84], [4.95, 3.33, 43.08], [4.95, 6.72, 41.87], [0.36, 3.33, 41.8], [0.36, 1.28, 41.84], [0.36, 5.38, 41.84], [4.95, 3.33, 40.55], [4.95, 6.72, 39.86], [4.95, 3.33, 38.59], [0.36, 6.72, 38.59], [0.36, 4.66, 38.6], [0.36, 2.0, 38.59], [4.95, 6.71, 37.33], [4.95, 3.33, 36.63], [4.95, 6.72, 35.37], [0.36, 3.33, 35.37], [0.36, 1.27, 35.37], [0.36, 5.38, 35.36], [4.95, 3.33, 34.1], [4.95, 6.72, 33.41], [4.95, 3.33, 32.13], [0.35, 6.72, 32.12], [0.37, 4.66, 32.14], [0.36, 2.0, 32.14], [4.95, 6.7, 30.83], [4.95, 3.34, 30.17], [4.94, 6.7, 28.79], [0.37, 3.32, 28.92], [0.33, 1.26, 28.89], [0.36, 5.39, 28.87], [4.99, 3.37, 27.66]], "relaxed_positions_A": [[4.9, 3.38, 7.4], [5.81, 6.77, 7.4], [1.47, 6.77, 8.72], [3.13, 3.38, 8.72], [6.1, 3.39, 8.54], [4.61, 6.77, 8.55], [1.12, 2.09, 8.5], [3.47, 1.29, 8.5], [1.12, 4.68, 8.49], [3.47, 5.48, 8.49], [5.66, 6.77, 9.93], [5.05, 3.39, 9.93], [1.95, 6.77, 10.71], [2.64, 3.39, 10.71], [4.61, 3.39, 11.99], [6.1, 6.77, 11.99], [3.06, 6.77, 12.02], [1.53, 3.39, 12.02], [4.15, 5.47, 12.02], [0.44, 4.69, 12.02], [4.15, 1.31, 12.02], [0.44, 2.08, 12.02], [2.62, 3.39, 13.31], [1.97, 0.0, 13.31], [5.02, 3.39, 14.08], [5.68, 0.0, 14.08], [1.53, 0.0, 15.39], [3.06, 3.39, 15.39], [0.0, 3.39, 15.39], [4.59, 0.0, 15.39], [1.09, 2.08, 15.39], [3.5, 1.31, 15.39], [1.09, 4.7, 15.39], [3.5, 5.47, 15.39], [5.68, 0.0, 16.7], [5.02, 3.39, 16.7], [1.97, 0.0, 17.47], [2.62, 3.39, 17.47], [4.59, 3.39, 18.78], [0.0, 0.0, 18.78], [3.06, 0.0, 18.78], [1.53, 3.39, 18.78], [4.15, 5.47, 18.78], [0.44, 4.7, 18.78], [4.15, 1.31, 18.78], [0.44, 2.08, 18.78], [2.62, 3.39, 20.09], [1.97, 0.0, 20.09], [5.02, 3.39, 20.86], [5.68, 0.0, 20.86], [1.65, 6.77, 22.21], [3.13, 3.39, 22.09], [0.03, 3.39, 22.15], [4.66, 0.01, 22.19], [1.04, 2.03, 22.01], [3.54, 1.3, 22.16], [1.06, 4.74, 22.03], [3.55, 5.49, 22.16], [5.8, 0.02, 23.51], [4.99, 3.4, 23.45], [2.33, 0.0, 24.35], [2.15, 3.36, 23.88], [5.02, 3.41, 25.56], [0.41, 0.12, 25.45], [3.22, 0.3, 25.84], [1.88, 3.57, 25.5], [4.79, 6.66, 26.53], [0.54, 4.71, 25.57], [3.41, 2.0, 25.75], [0.5, 2.14, 25.63], [3.26, 4.55, 25.85], [1.94, 0.08, 26.91], [1.88, 6.71, 46.35], [1.89, 3.32, 44.98], [3.41, 6.71, 45.21], [3.42, 4.58, 45.18], [3.41, 2.07, 45.18], [1.88, 6.71, 43.82], [1.88, 3.33, 43.07], [1.88, 6.71, 41.85], [3.41, 3.32, 41.78], [3.41, 1.27, 41.82], [3.41, 5.37, 41.82], [1.88, 3.32, 40.54], [1.88, 6.71, 39.85], [1.88, 3.32, 38.58], [3.41, 6.71, 38.58], [3.41, 4.66, 38.58], [3.41, 1.99, 38.58], [1.88, 6.71, 37.31], [1.88, 3.32, 36.62], [1.88, 6.71, 35.35], [3.41, 3.32, 35.35], [3.41, 1.27, 35.36], [3.41, 5.38, 35.35], [1.88, 3.32, 34.09], [1.88, 6.71, 33.39], [1.89, 3.32, 32.13], [3.42, 6.71, 32.11], [3.41, 4.65, 32.12], [3.42, 1.99, 32.12], [1.88, 6.72, 30.86], [1.89, 3.32, 30.16], [1.88, 6.72, 28.92], [3.41, 3.34, 28.87], [3.44, 1.27, 28.89], [3.41, 5.39, 28.89], [1.86, 3.29, 27.64], [4.94, 6.71, 46.35], [4.94, 3.32, 44.98], [0.35, 6.71, 45.21], [0.36, 4.58, 45.18], [0.36, 2.07, 45.18], [4.94, 6.71, 43.82], [4.94, 3.33, 43.07], [4.94, 6.71, 41.85], [0.36, 3.32, 41.78], [0.35, 1.27, 41.82], [0.36, 5.37, 41.82], [4.94, 3.32, 40.54], [4.94, 6.71, 39.85], [4.94, 3.32, 38.58], [0.36, 6.71, 38.58], [0.35, 4.66, 38.58], [0.36, 1.99, 38.58], [4.94, 6.71, 37.31], [4.94, 3.32, 36.62], [4.94, 6.71, 35.35], [0.36, 3.32, 35.35], [0.35, 1.27, 35.36], [0.36, 5.38, 35.35], [4.94, 3.32, 34.09], [4.94, 6.71, 33.39], [4.94, 3.32, 32.12], [0.35, 6.71, 32.12], [0.36, 4.65, 32.12], [0.35, 1.99, 32.11], [4.95, 6.7, 30.82], [4.94, 3.34, 30.16], [4.93, 6.69, 28.8], [0.37, 3.31, 28.91], [0.32, 1.25, 28.87], [0.35, 5.39, 28.83], [4.98, 3.36, 27.65]], "largest_force_eV_per_A": 0.067}, "notes_on_the_results": {"warnings": ["The joined cell has rearranged, moving an atom of O in ScVO₄ by 1.7 Å, and another search could end elsewhere."]}, "run_times": ["structure search with the learned potential PET-MAD and D3 (144 atoms): 278 s on 16 vCPUs (Intel Xeon).", "r²SCAN+rVV10 potentials and edges of a bulk crystal in our DFT code, 2 runs (6 to 12 atoms): 3 to 7 s each on 16 vCPUs (AMD EPYC).", "HSE06 band edges of a bulk crystal in our DFT code, 2 runs (6 to 12 atoms): 5 to 10 s each on 16 vCPUs (AMD EPYC, Intel Xeon).", "r²SCAN+rVV10 relaxation of a slab in our DFT code, 3 runs (72 to 144 atoms): 49 to 422 s each on 16 vCPUs (AMD EPYC).", "r²SCAN+rVV10 single point of a slab in our DFT code, 3 runs (72 to 144 atoms): 27 to 121 s each on 16 vCPUs (AMD EPYC)."]}